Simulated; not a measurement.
{"formula": "Zr8Pd3Zn", "space_group": "P4/mmm", "property": "plasma frequency and Fermi velocity", "method": {"name": "r²SCAN", "program": "The DFT code and BoltzTraP2 26.3.1", "known_error": "In our tests on 28 metals, its plasma frequencies missed the measured ones by 13% in the median and were mostly too high, most of all in the magnets Fe and FeSn, at 1.7 and 2.6 times the measured."}, "notes": ["BoltzTraP2 interpolated the bands from 583 irreducible k-points. The sums over the Fermi surface are at 300 K, without spin–orbit coupling. The plasma frequency is Drude's, unscreened. All electrons are taken to have one mean free path λ, which isn't calculated. Correlations that make electrons heavier are left out."], "structure": {"cell": {"a": 3.325, "c": 21.784}, "sites": [["Zr", "2g", 0, 0, 0.171], ["Zr", "2g", 0, 0, 0.3276], ["Zr", "2h", 0.5, 0.5, 0.0781], ["Zr", "2h", 0.5, 0.5, 0.4215], ["Pd", "1a", 0, 0, 0], ["Pd", "2h", 0.5, 0.5, 0.2492], ["Zn", "1b", 0, 0, 0.5]], "relaxed_in": "r²SCAN", "starting_structure": "a guess, made by putting other elements into another crystal's structure, and relaxing or resizing it with learned potentials"}, "values": {"plasma_frequency_eV": 3.63, "rms_fermi_velocity_1e5_m_per_s": 4.19, "resistivity_times_mean_free_path_1e-16_ohm_m2": 16.5, "lowest_plasma_frequency_eV": 2.78, "highest_plasma_frequency_eV": 3.99, "resistivity_times_mean_free_path_along_best_axis_1e-16_ohm_m2": 13.8, "resistivity_times_mean_free_path_along_worst_axis_1e-16_ohm_m2": 26.9}, "ground_state": {"method": "r²SCAN", "program": "dft", "energy_above_hull_meV_per_atom": 0, "magnetic_order": "none"}, "notes_on_the_results": {"notes": ["The plasma frequency is 3.99 eV in the ab plane and 2.78 along c, with a root mean square of 3.63. On their own k-mesh, these sums have 0.58 states per eV and atom at the Fermi level.", "The resistivity times λ is 13.8 × 10⁻¹⁶ Ω m² in the ab plane and 26.9 along c, with a harmonic mean of 16.5."]}, "run_times": {"this_property": ["r²SCAN single point with band energies, 7 runs (12 atoms, 196 k-points): from 10 s (bands at 102 k-points) to 32 s (bands at 583 k-points) on 16 vCPUs (AMD EPYC), summing to 2.7 min.", "BoltzTraP2, band interpolation and Boltzmann transport, 4 runs (12 atoms): from 3 s (9 bands, 56 irreducible k-points) to 4 s (10 bands, 583 irreducible k-points) on 4 vCPUs (AMD EPYC), summing to 14 s.", "Together these used 44 vCPU-minutes."]}}